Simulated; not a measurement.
{"property": "ideal tensile strength", "host": "TiN", "host_structure": "rock-salt", "load": "tension along [1 0 0]", "guest": "P on 1 of 8 N sites", "cell": "Ti8N7P", "series": ["The ideal strength of rock-salt TiN in tension along [1 0 0], with a guest on 1 of 8 N sites", "The ideal strength of rock-salt TiN in tension along [1 0 0], by its share of P on N sites"], "definition": "The crystal is stretched along [1 0 0], which is z, with its atoms and the other five stresses relaxed. The x axis is along [0 1 0]. The guests form an ordered, neutral superlattice, whether or not so much would dissolve. Its planes of guests can set the peak, so a random solution's strength may be quite different. The ideal strength is the first peak of the true stress against the engineering strain, along a path that keeps the cell's periodicity and the symmetry that the load leaves. It is an upper bound for a crystal with no defects, and real ones usually fail far below it.", "method": "r²SCAN, PBEsol and RPBE each relaxed the crystal and followed its own path, in VASP 6.6.1 (a patched build), in a cell of 16 atoms with 729 k-points and Methfessel–Paxton smearing of 0.2 eV. All values are from plane waves to 600 eV and the PAW datasets Ti_sv_GW, N_GW_new and P_h. Stresses were corrected for the basis's Pulay stress. An optimiser of ours relaxed whatever the load's symmetry leaves free, until what was left should change the stress by about 1% or 0.02 GPa, though a point, even the peak, can be some 6% high where the crystal is about to give way. The highest point was then nudged, within that symmetry, and relaxed again more tightly. A fall of under 2% or 0.12 GPa isn't counted as a peak. The peak is the highest calculated point, so its strain can be off by half a step, and its stress can be about 2% low. The runs had no spin, and at the highest stress a start from parallel moments found no lower state. With no load, the cell was also relaxed from a shake, which found nothing over 0.015 eV lower. The pure host that it's compared with was followed in the same supercell, with only the symmetry of the guest's site, so that it too can give way by a soft phonon that those allow. The pure host's path, on its own usual k-mesh, was tested near its highest stress, and further back if it was unstable there. The test took the phonons by finite displacements (Phonopy), at the 16 wavevectors of a supercell of 32 atoms with 216 k-points, and long waves in every direction from the elastic constants under that stress. It misses instabilities at other wavevectors, and any that has healed by that strain. Wavevectors are in the conventional cell's reciprocal vectors. There is no spin–orbit coupling, zero-point motion or temperature.", "known_errors": "Values of this sort haven't been checked against measurements. In a sample of cases, a finer k-mesh with less smearing moved most peaks by under 1%, but several metals' by up to 7%. Where a curve pauses, the mesh can also decide whether that pause counts as the first peak, and so change the value severalfold. Single points in a second code, our DFT code, on the same structures gave most peak stresses within 2%, and all over 1 GPa within 6%. A metal's first slope is less certain than its peak. In tests of a metal with a guest, the finer mesh moved changes from the pure host of under 20% by up to 2 percentage points, so a smaller change means little.", "peak_stress_GPa": {"r2SCAN": 30.2, "PBEsol": 31.9, "RPBE": 25.3}, "strain_at_the_peak_percent": {"r2SCAN": 15.0, "PBEsol": 15.0, "RPBE": 13.7}, "how_the_path_ends": {"r2SCAN, PBEsol and RPBE": "The stress passes through a smooth peak."}, "earlier_instability": "Whether a distortion that the path forbids sets in earlier wasn't tested. In r²SCAN, in the pure host, the path becomes unstable at about 7.6% strain and 28.1 GPa, which is 83% of its highest stress of 34.1 in its own cell, by a soft phonon at q = (0.5, 0, -0.5). So the guest's cell may not reach its peak either.", "pure_host_peak_stress_on_the_same_k_points_GPa": {"r2SCAN": 31.8, "PBEsol": 33.2, "RPBE": 26.4}, "agreement_on_the_change": "The methods agree on the sign. They span 1 percentage points, or 22% of their mean size.", "unstrained_crystal": {"space_group": "Fm-3m (225)", "conventional_cell_to_which_the_indices_refer_as_a_mean_over_the_supercell": {"r2SCAN": {"a_ang": 4.341}, "PBEsol": {"a_ang": 4.31}, "RPBE": {"a_ang": 4.383}}, "volume_that_the_guest_adds_good_to_about_1_r2SCAN_ang3": 12.1, "structure_r2SCAN": {"cell_ang": [[4.341, 4.341, 0.0], [-4.341, 0.0, 4.341], [0.0, -4.341, 4.341]], "atoms_ang": ["Ti 0.000 0.000 0.000", "Ti 2.170 -0.153 2.170", "N 0.000 -2.170 4.341", "Ti -0.153 2.170 2.170", "N -2.170 0.000 4.341", "Ti -2.170 -2.170 4.493", "N 0.000 0.000 6.511", "Ti 2.170 2.170 -0.153", "N 0.000 0.000 2.170", "Ti 0.153 -2.170 2.170", "N 2.170 0.000 4.341", "Ti -2.170 0.153 2.170", "N 0.000 2.170 4.341", "Ti 0.000 0.000 4.341", "N -2.170 -2.170 6.511", "P 2.170 2.170 2.170"]}}, "path_r2SCAN": {"columns": ["strain_percent", "stress_GPa", "energy_meV_per_atom", "volume_change_percent", "strain_along_x_percent", "strain_along_y_percent", "the_Ti–N_bond_that_stretches_most_ang"], "rows": ["0.0 | 0.0 | 0.0 | 0.0 | 0.0 | 0.0 | 2.018", "1.0 | 4.74 | 1.6 | 0.7 | -0.2 | -0.2 | 2.036", "2.5 | 10.9 | 9.2 | 1.6 | -0.4 | -0.4 | 2.063", "5.0 | 18.9 | 33.1 | 3.3 | -0.8 | -0.8 | 2.108", "7.5 | 24.7 | 67.7 | 5.0 | -1.2 | -1.2 | 2.152", "10.0 | 28.6 | 109.6 | 6.8 | -1.5 | -1.5 | 2.2", "12.5 | 30.1 | 155.2 | 8.4 | -1.8 | -1.8 | 2.257", "15.0 | 30.2 | 201.5 | 10.1 | -2.2 | -2.2 | 2.323", "17.5 | 29.9 | 247.5 | 11.8 | -2.5 | -2.5 | 2.383", "20.0 | 29.4 | 292.7 | 13.6 | -2.7 | -2.7 | 2.434"]}, "path_PBEsol_strain_percent_and_stress_GPa": "0.0 -0.02; 1.0 5.02; 2.5 11.6; 5.0 20.1; 7.5 26.2; 10.0 30.2; 12.5 31.7; 15.0 31.9; 17.5 31.6; 20.0 31.0", "path_RPBE_strain_percent_and_stress_GPa": "0.0 -0.04; 1.0 4.13; 2.5 9.5; 5.0 16.5; 7.5 21.4; 10.0 24.4; 12.5 25.3; 13.7 25.3; 15.0 25.3; 17.5 25.0; 20.0 24.4", "at_the_highest_stress_r2SCAN": {"space_group": "I4/mmm (139)", "stresses_xx_yy_zz_yz_xz_xy_GPa_tension_positive": [-0.04, -0.04, 30.2, 0.0, 0.0, 0.0], "bonds_in_the_cell_with_their_lengths_unstrained_and_here_ang": ["4 Ti–N: 2.17 to 2.50", "2 Ti–P: 2.32 to 2.67", "2 Ti–N: 2.02 to 2.32", "8 Ti–N: 2.18 to 2.50", "4 Ti–P: 2.32 to 2.27", "16 Ti–N: 2.18 to 2.13", "8 Ti–N: 2.17 to 2.12", "4 Ti–N: 2.02 to 1.97"], "structure": {"cell_ang": [[4.247, 4.247, 0.0], [-4.247, 0.0, 4.992], [0.0, -4.247, 4.992]], "atoms_ang": ["Ti 0.000 0.000 0.000", "Ti 2.124 -0.151 2.496", "N 0.000 -2.124 4.992", "Ti -0.151 2.124 2.496", "N -2.124 0.000 4.992", "Ti -2.124 -2.124 5.164", "N 0.000 0.000 7.488", "Ti 2.124 2.124 -0.173", "N 0.000 0.000 2.496", "Ti 0.151 -2.124 2.496", "N 2.124 0.000 4.992", "Ti -2.124 0.151 2.496", "N 0.000 2.124 4.992", "Ti 0.000 0.000 4.992", "N -2.124 -2.124 7.488", "P 2.124 2.124 2.496"]}}, "run_times": ["r²SCAN relaxation of the crystal, in VASP, 2 runs (2 atoms): 29 to 165 s each on 16 vCPUs (AMD EPYC).", "r²SCAN relaxations of the crystal with its guest, in VASP (16 atoms): 1,600 s on 32 vCPUs (Intel Xeon).", "r²SCAN relaxations along the path, in VASP, 8 runs (16 atoms): 457 to 1,695 s each on 32 vCPUs (AMD EPYC, Intel Xeon).", "r²SCAN relaxations along the path, in VASP (2 atoms): 440 s on 16 vCPUs (AMD EPYC).", "r²SCAN phonons and stiffness of the unstrained crystal, in VASP (32 atoms): 1,745 s on 32 vCPUs (AMD EPYC).", "r²SCAN phonons and stiffness of the strained crystal, in VASP, 3 runs (32 atoms): 2,077 to 3,383 s each on 32 vCPUs (AMD EPYC, Intel Xeon).", "r²SCAN relaxation of the crystal, in VASP (16 atoms): 159 s on 32 vCPUs (AMD EPYC).", "r²SCAN single point at the peak, and a trial of moments, in VASP (16 atoms): 804 s on 32 vCPUs (AMD EPYC).", "PBEsol relaxation of the crystal, in VASP, 2 runs (16 atoms): 317 to 325 s each on 32 vCPUs (AMD EPYC, Intel Xeon).", "PBEsol relaxations along the path, in VASP, 5 runs (16 atoms): 483 to 1,485 s each on 32 vCPUs (AMD EPYC, Intel Xeon).", "RPBE relaxation of the crystal, in VASP, 2 runs (16 atoms): 172 to 269 s each on 32 vCPUs (AMD EPYC, Intel Xeon).", "RPBE relaxations along the path, in VASP, 6 runs (16 atoms): 774 to 1,350 s each on 32 vCPUs (AMD EPYC)."]}